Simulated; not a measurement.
{"formula": "Cu2Cr3SnS8", "space_group": "R-3m", "property": "phonon spectrum", "method": {"name": "harmonic phonons by finite displacements in r²SCAN", "program": "The DFT code for the forces and phonopy 4.13 for the interpolation, with our own scripts for the force constants and sums", "known_error": "In our tests on crystals that r²SCAN makes magnetic metals, the highest optical frequency at Γ, without any longitudinal shift, was typically 4% from the measured one and at worst 19% (12 crystals), but it gave a stable ferromagnet (hcp Co) a large imaginary mode in two programs."}, "notes": ["The force constants are from frozen waves at 4 distinct wavevectors, on a superlattice that is at least 14 Å across.", "The electrons are smeared by 0.15 eV, which weakens any anomaly that comes from the Fermi surface.", "The sums over the modes are given whether or not the crystal survives to each temperature, and leave out anharmonicity, thermal expansion, the electrons' part and the spins' part.", "The k-points can move a metal's low modes far: in our tests a denser mesh raised one by half in one metal, and made a large imaginary one real in another.", "An instability that the Fermi surface causes between the calculated wavevectors could be missed, as could a weak one to a uniform strain.", "The Debye temperature is that of a Debye spectrum with the same mean frequency, and can lie far from the usual one, which rests on the sound waves.", "The dispersion's lines are in the reciprocal axes of the conventional cell, and run from Γ up to the wave that doubles the primitive cell. A point with * is interpolated, which is least sure for the lowest branches, and can make a real mode imaginary.", "Wavevectors q are in the reciprocal axes of the conventional cell.", "The values leave out spin–orbit coupling.", "The remaining notes are on the crystal's structure and ground state.", "Without a U, r²SCAN can turn an insulating sulfide or selenide with moments into a metal, as r²SCAN did GaV₄S₈ in our tests, though most such metals had no gap in HSE06 either.", "r²SCAN can give a metal moments that are too large, or that the real one lacks, and can choose the wrong order."], "structure": {"cell": {"a": 7.039, "c": 17.609}, "sites": [["Cu", "6c", 0, 0, 0.3709], ["Cr", "9d", 0.5, 0, 0.5], ["Sn", "3a", 0, 0, 0], ["S", "6c", 0, 0, 0.2415], ["S", "18h", 0.162, 0.838, 0.0904]], "relaxed_in": "r²SCAN", "starting_structure": "a guess, made by putting other elements into another crystal's structure, and relaxing or resizing it with learned potentials"}, "values": {"has_imaginary_modes": false, "highest_frequency_cm-1": 374, "optical_frequencies_at_gamma_cm-1": [95, 95, 104, 121, 121, 123, 123, 123, 135, 180, 180, 209, 221, 221, 239, 239, 240, 246, 246, 254, 280, 280, 282, 282, 283, 291, 294, 294, 300, 300, 306, 323, 323, 331, 348, 348, 349, 372, 374], "frequencies_at_zone_boundary_cm-1": {"q = (1/2, 0, 1/2)": [64, 67, 93, 97, 101, 104, 108, 114, 122, 126, 156, 169, 174, 175, 185, 188, 194, 234, 246, 251, 258, 263, 264, 267, 270, 276, 289, 291, 291, 294, 296, 298, 304, 306, 326, 327, 331, 337, 342, 354, 359, 371], "q = (0, 0, 3/2)": [71, 71, 75, 75, 118, 119, 119, 125, 129, 141, 141, 144, 170, 183, 183, 215, 215, 239, 239, 252, 252, 270, 270, 277, 277, 280, 280, 282, 287, 287, 290, 296, 296, 304, 318, 318, 328, 342, 342, 349, 371, 374], "q = (0, 1/2, 1)": [77, 81, 88, 104, 105, 120, 121, 122, 124, 133, 165, 167, 167, 171, 179, 181, 194, 227, 239, 249, 262, 267, 270, 277, 279, 280, 281, 285, 292, 293, 294, 300, 301, 308, 326, 326, 335, 339, 345, 348, 358, 358]}, "dispersion_cm-1": {"(ζ, 0, 0)": {"ζ = 0": [0, 0, 0, 95, 95, 104, 121, 121, 123, 123, 123, 135, 180, 180, 209, 221, 221, 239, 239, 240, 246, 246, 254, 280, 280, 282, 282, 283, 291, 294, 294, 299, 299, 306, 323, 323, 331, 348, 348, 349, 372, 374], "ζ = 3/4*": [65, 71, 84, 101, 107, 114, 116, 122, 126, 131, 135, 144, 178, 182, 188, 202, 208, 238, 243, 247, 254, 257, 268, 276, 277, 281, 285, 287, 291, 291, 292, 297, 299, 306, 323, 325, 327, 336, 345, 352, 364, 371], "ζ = 3/2": [77, 81, 88, 104, 105, 120, 121, 122, 124, 133, 165, 167, 167, 171, 179, 181, 194, 227, 239, 249, 262, 267, 270, 277, 279, 280, 281, 285, 292, 293, 294, 300, 301, 308, 326, 326, 335, 339, 345, 348, 358, 358]}, "(ζ, ζ, 0)": {"ζ = 0": [0, 0, 0, 95, 95, 104, 121, 121, 123, 123, 123, 135, 180, 180, 209, 221, 221, 239, 239, 240, 246, 246, 254, 280, 280, 282, 282, 283, 291, 294, 294, 299, 299, 306, 323, 323, 331, 348, 348, 349, 372, 374], "ζ = 1/3*": [74, 89, 92, 93, 109, 112, 117, 119, 122, 135, 149, 155, 172, 178, 179, 188, 209, 213, 250, 252, 259, 259, 265, 270, 277, 282, 287, 287, 291, 293, 297, 298, 305, 307, 327, 329, 331, 336, 345, 351, 356, 364], "ζ = 1/2": [77, 81, 88, 104, 105, 120, 121, 122, 124, 133, 165, 167, 167, 171, 179, 181, 194, 227, 239, 249, 262, 267, 270, 277, 279, 280, 281, 285, 292, 293, 294, 300, 301, 308, 326, 326, 335, 339, 345, 348, 358, 358]}, "(0, 0, ζ)": {"ζ = 0": [0, 0, 0, 95, 95, 104, 121, 121, 123, 123, 123, 135, 180, 180, 209, 221, 221, 239, 239, 240, 246, 246, 254, 280, 280, 282, 282, 283, 291, 294, 294, 299, 299, 306, 323, 323, 331, 348, 348, 349, 372, 374], "ζ = 3/4*": [41, 41, 85, 91, 91, 110, 121, 121, 126, 130, 130, 132, 182, 182, 199, 218, 218, 239, 239, 246, 253, 255, 255, 279, 279, 284, 284, 286, 287, 293, 293, 296, 296, 305, 321, 321, 329, 344, 344, 351, 371, 374], "ζ = 3/2": [71, 71, 75, 75, 118, 119, 119, 125, 129, 141, 141, 144, 170, 183, 183, 215, 215, 239, 239, 252, 252, 270, 270, 277, 277, 280, 280, 282, 287, 287, 290, 296, 296, 304, 318, 318, 328, 342, 342, 349, 371, 374]}}, "density_of_states": {"bin_width_cm-1": 20, "percent_of_modes": [0, 0, 1, 3, 5, 8, 8, 2, 5, 5, 3, 2, 8, 9, 17, 4, 9, 7, 4]}, "mean_frequency_cm-1": 231, "mean_frequency_by_element_cm-1": {"Cu": 135, "Cr": 222, "Sn": 137, "S": 270}, "debye_temperature_of_the_mean_frequency_K": 443, "widest_gap_cm-1": 10, "branch_groups": [{"branches": 34, "range_cm-1": [0, 308], "kinetic_energy_percent": {"S": 51, "Cr": 23, "Cu": 17}}, {"branches": 8, "range_cm-1": [318, 374], "kinetic_energy_percent": {"S": 83, "Cr": 13}}], "zero_point_energy_meV_per_atom": 42.9, "vibrational_free_energy_meV_per_atom": {"50 K": 43, "100 K": 41, "200 K": 28, "298 K": 5, "600 K": -105, "1000 K": -310}, "vibrational_entropy_J_per_K_mol_atoms": {"50 K": 1.7, "100 K": 6.9, "200 K": 17.8, "298 K": 26.2, "600 K": 42.6, "1000 K": 55.1}, "isochoric_heat_capacity_J_per_K_mol_atoms": {"50 K": 4.0, "100 K": 11.4, "200 K": 19.6, "298 K": 22.2, "600 K": 24.2, "1000 K": 24.7}, "isochoric_specific_heat_at_298_K_J_per_g_K": 0.473, "mean_on_site_force_constant_N_per_m": {"Cu": 79, "Cr": 172, "Sn": 176, "S": 147}, "rms_displacement_along_one_axis_at_298_K_Å": {"Cu": 0.096, "Cr": 0.077, "Sn": 0.084, "S": 0.08}, "rms_displacement_along_one_axis_at_0_K_Å": {"Cu": 0.047, "Cr": 0.042, "Sn": 0.037, "S": 0.048}, "rms_displacement_by_axis_at_298_K_Å": {"Cu": {"c": 0.093, "perpendicular to c": 0.098}, "Cr": {"c": 0.076, "perpendicular to c": 0.078}, "Sn": {"c": 0.074, "perpendicular to c": 0.088}, "S": {"c": 0.08, "perpendicular to c": 0.08}}}, "ground_state": {"method": "r²SCAN", "program": "dft", "energy_above_hull_meV_per_atom": 6, "magnetic_order": "antiferromagnetic"}, "notes_on_the_results": {"notes": ["The zone's boundary is listed only where a wave doubles the cell. The softest mode there has 49% of its kinetic energy on Sn, 27% on S, 13% on Cu and 11% on Cr, and moves the atoms mostly perpendicular to c. Sn moves furthest.", "The forces are those of its calculated antiferromagnetic order at 0 K.", "The remaining notes are on the crystal's structure and ground state.", "The ground state's Fermi level lies about 0.3 eV below a gap of about 0.7 eV, with 2 holes between them for every 28 atoms."]}, "run_times": {"this_property": ["r²SCAN single point, 48 runs (spin-polarised): from 26 s (28 atoms, 108 k-points) to 4.1 min (56 atoms, 54 k-points) on 16 vCPUs, summing to 2.0 h.", "phonopy, phonon spectrum and thermal properties from given force constants (14 atoms): 2 s on 4 vCPUs (Intel Xeon).", "phonopy, phonon density of states from given force constants (14 atoms): 2 s on 4 vCPUs (Intel Xeon).", "phonopy, phonon dispersion from given force constants (14 atoms): 2 s on 4 vCPUs (Intel Xeon).", "Together these used 32 vCPU-hours."]}}